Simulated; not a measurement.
{"formula": "Sr3Pt7Al2", "space_group": "R-3m", "property": "orbital make-up of the electronic states", "method": {"name": "r²SCAN, with Löwdin's projections of the states", "program": "our DFT code", "known_error": "In our tests on 61 crystals, our DFT code and VASP agreed within 0.05 eV on a centre and 1 point on a share nine times in ten, but another choice of orbitals often changes a share by 10 to 60% of itself, and typically moves a centre by 0.1 eV, or by 0.3 for an early metal's d and 0.7 for a metal's p."}, "notes": ["Our DFT code projects the states on free atoms' orbitals, made orthogonal by Löwdin's method, and our own script averages over energy, so counts and shares are approximate.", "A shell's centre is the mean energy of the middle 80% of its filled states, over all its element's atoms, and its marks are the means around their 10% and 90% points. Its count includes its share of the bonds, so a formally empty shell has one too.", "Energies are from the Fermi level, and states are counted down to −12 eV, or −17 for Al 3p. A shell may have gaps between its marks, so its centre is a mean and needn't be a level. Weight in a distant band can pull a mark far out, and the centre too.", "Densities of states are of both spins, and are converged to about 5%, except beside narrow peaks and in dips. Those at the Fermi level are averaged over about 0.1 eV, so beside a steep edge they take in its tail.", "The rest of the states lies in shells that aren't named, such as most elements' outer s, or in no orbital, as between the atoms. Most metals' empty p shells aren't projected on, so their neighbours' counts and shares take in part of that weight.", "The empty d shell of Sr is projected on for the shares, and not for the counts.", "The d shell of Sr is wide enough to take in part of the neighbours' states, so its weight at the Fermi level can be too high.", "These states are calculated without spin–orbit coupling, which would split Pt 5d."], "values": {"filled_shells": {"Pt 5d": {"electrons_per_atom": 9.2, "centre_eV": -3.34, "lower_mark_eV": -5.2, "upper_mark_eV": -1.5}, "Al 3p": {"electrons_per_atom": 2.2, "centre_eV": -4.24, "lower_mark_eV": -7.2, "upper_mark_eV": -0.7}}, "states_at_the_fermi_level_per_eV_per_atom": 0.39, "mean_states_per_eV_per_atom_in_ranges_from_the_fermi_level": {"−1.5 to 0 eV": 0.43, "−0.3 to 0 eV": 0.41, "0 to 0.3 eV": 0.33, "0 to 1.5 eV": 0.38}, "shares_at_the_fermi_level_percent": {"Pt 5d": 41, "Sr 4d": 18, "Al 3p": 17, "the rest": 24}, "states_at_the_fermi_level_per_eV_per_atom_of_its_element": {"Sr 4d": 0.28, "Pt 5d": 0.28, "Al 3p": 0.39}}, "structure": {"cell": {"a": 5.636, "c": 25.147}, "sites": [["Sr", "3a", 0, 0, 0], ["Sr", "6c", 0, 0, 0.1409], ["Pt", "3b", 0, 0, 0.5], ["Pt", "18h", 0.1657, 0.8343, 0.4093], ["Al", "6c", 0, 0, 0.3327]], "relaxed_in": "r²SCAN", "starting_structure": "a guess, made by putting other elements into another crystal's structure, and relaxing or resizing it with learned potentials"}, "ground_state": {"method": "r²SCAN", "program": "our DFT code", "energy_above_hull_meV_per_atom": 0, "magnetic_order": "none"}, "notes_on_the_results": {"notes": ["Within 1.5 eV of the Fermi level the density of states, per eV and atom and averaged over about 0.1 eV, is highest (0.63) at the lower end of that range. Within 1.5 eV of the Fermi level it is lowest (0.30) at +0.30 eV."]}, "run_times": {"this_property": ["Our DFT code, r²SCAN single point with density of states, 2 runs (12 atoms, 8×8×8 k-mesh, 14×14×14 k-mesh for the density of states): 37 s each on 16 vCPUs (AMD EPYC).", "Of these, the runs added for the analysis of the shells (methods run: r²SCAN) used 9.9 vCPU-minutes.", "Of these, the runs added for the analysis of the Fermi level (methods run: r²SCAN) used 9.9 vCPU-minutes.", "A calculation may also rest on runs that weren't added for it."]}}